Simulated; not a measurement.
{"reaction": "Ru(C2H5)Cp(CO)2 + SiF(OSiH3)3 → RuCpF(CO)2 + Si(OSiH3)3(CH2CH3)", "site": "SiF(OSiH3)3 stands for a fluoride. The surface is silica.", "what": "Exchange. It breaks Ru–C and Si–F, and makes Ru–F and Si–C.", "abbreviations": {"Cp": "cyclopentadienyl, C5H5"}, "about": "In area-selective deposition, unwanted growth often starts at a few sites or flaws of the surface that should stay bare. This is one first reaction at such a site, of a precursor, a fragment of one, an inhibitor, a co-reactant or a by-product. The second reactant is a small molecule that stands for one site of a surface, and its other groups only cap the bonds that would go on into the solid. It's free in the gas, so it lacks the solid's stiffness, crowding and neighbouring sites, and a cap that bends round and binds can set a value or a trend. Each molecule is taken as a monomer, though some dimerise, as many of Al's do. The entropies and rates are those of two free molecules, so they don't give a chance of sticking to a surface. The reaction was listed by rule, so the same pair may react faster in another way, and its molecules may never have been made. A complex may be held by a cap, and needn't be the lowest. Formulas show which atoms were joined at the start, and no multiple bonds.", "method": {"program": "PySCF 2.15.1, in Gaussian basis sets with density fitting. Elements beyond Kr have scalar-relativistic core potentials, and lighter ones no relativity.", "search": "The learned potential OrbMol-v2 searched each molecule's shapes, conformers and spins. It sought the path from random guesses with the bonds half made, and by drawing the free molecules together, and followed each saddle down on both sides. Isomers of one complex are taken to interconvert freely.", "structures": "The lowest few forms of each molecule and the lowest path's saddles were relaxed in ωB97X-D3(BJ), in def2-TZVP with def2-SVP on C and H. So were that path's intermediates, and the reactants' complex and the deepest one where the potential binds them by over 34 kJ/mol, in one whole spin. That functional also gave the harmonic vibrations (by finite differences), the dipoles, the Mayer bond orders and the Hirshfeld charges, whose free atoms are spherical, spin-restricted Hartree–Fock ones.", "energies": "Single points on those structures in def2-TZVPD, with no counterpoise correction. ωB97M-V is the main method, and each molecule has the spin that is lowest in it. Open shells are unrestricted, and so is a singlet saddle, pair's complex or molecule with a partly filled d shell, where ωB97X-D3(BJ) finds that lower. Those states were tested for stability only in that functional, from which the others start. The d⁰ molecules of Cr, Ru and Os were tested too, unless a doubt says otherwise, but are taken as open shells only where all four functionals prefer that by 8 kJ/mol or more, since exact exchange favours it. Other singlet molecules are restricted and untested. r²SCAN has no exact exchange, and usually puts barriers too low. Spin–orbit coupling is left out, but for the levels of free O, OH and halogen atoms, which are from separate first-order PBE0 runs in our DFT code.", "thermal_terms": "Ideal gases at 1 bar, of rigid rotors with unscaled harmonic vibrations, each in one conformer. The entropy of modes under about 100 cm⁻¹ is damped by Grimme's formula. All the methods share these terms.", "rates": "Transition-state theory from the free reactants over each saddle, with Eckart's tunnelling. That is in series with their meeting, as hard spheres 5 Å across, and with the products' parting, by detailed balance with such a meeting (or for a single product, with its falling apart at kT/h). They're forward rates, in the limit of high pressure, with any complex in a steady state. An error of 10 kJ/mol changes one eightfold at 300 °C. The shared entropies' error can be tenfold too, and isn't in the spread."}, "known_errors": ["Against measurements on small molecules, ωB97M-V missed three of our five marks. Its reaction enthalpies are off by 7 kJ/mol on average (8%) in 27 cases with no transition metal, which passed, and by 20 (24%) in 14 with one, which missed. Its 16 rates of abstraction are off threefold on average, which passed. Its 12 other rates are off twentyfold, and their changes between like cases by 106%, which missed. The worst are its only two of transition metals: Ti(NMe2)4 with NH3 is ten million times too slow, for no known reason, and Fe(CO)4 with H2, which changes spin, 20,000 times too fast. Its 20 activation energies are off by 7 kJ/mol (42%), which missed. In that order CCSD(T), which lacks that Ti case, is off by 6%, 16%, elevenfold, eightfold and 21%. Four more cases have no calculated rate. Nearly all the rates are of silanes and germanes, and none is of Mo, W, Ru, Rh or Ir, nor of an exchange between centres, a silylation, an addition to an oxo or a transfer of O.", "In 47 random cases with a rate, most of them small, a separate search from other random starts gave one over ten times higher in 1 (2%), by 300,000 times, and over ten times lower in 2.", "DFT refines only the potential's lowest saddle for a stage, unless that fails. ", "No site's model was checked against a measurement on a surface. So a small difference between two sites may be chance."], "molecules": {"Ru(C2H5)Cp(CO)2": {"spin": "singlet", "reacting_bonds": ["Ru–C 2.13 Å, order 0.91"], "charges_e": ["Ru +0.33"], "dipole_D": 2.94, "symmetry_number": 1}, "SiF(OSiH3)3": {"spin": "singlet", "reacting_bonds": ["Si–F 1.58 Å, order 1.22"], "charges_e": ["Si +0.63"], "dipole_D": 2.32, "symmetry_number": 3}, "RuCpF(CO)2": {"spin": "singlet", "reacting_bonds": ["Ru–F 2.00 Å, order 0.72"], "charges_e": ["Ru +0.38"], "dipole_D": 5.24, "symmetry_number": 1}, "Si(OSiH3)3(CH2CH3)": {"spin": "singlet", "reacting_bonds": ["Si–C 1.84 Å, order 1.16"], "charges_e": ["Si +0.56"], "dipole_D": 0.24, "symmetry_number": 1}}, "reaction_enthalpy_at_298_K_kJ_mol": {"ωB97M-V": 129.7, "PW6B95-D3(BJ)": 131.7, "PBE0-D3(BJ)": 134.7, "r²SCAN-D4": 135.5, "range": "5.8 kJ/mol, 4% of their mean size", "signs": "agree"}, "of_which_zero_point_kJ_mol": -3.3, "reaction_entropy_at_298_K_J_mol_K": 13.1, "ωB97M-V_reaction_free_energy_at_1_bar_kJ_mol": {"100 °C": 124.9, "200 °C": 123.7, "300 °C": 122.4, "400 °C": 121.1}, "paths": [{"whole_spin": "singlet", "tries": 248, "path": "The lowest found. A lower one may exist.", "stages": [{"saddle_between": "the reactants' complex and the products' complex, by descents on the potential, whose saddle is like this one", "imaginary_mode_cm-1": "145i", "enthalpy_over_the_free_reactants_at_298_K_kJ_mol": {"ωB97M-V": 181.8, "PW6B95-D3(BJ)": 184.7, "PBE0-D3(BJ)": 196.0, "r²SCAN-D4": 196.3, "range": "14.5 kJ/mol, 8% of their mean size", "signs": "agree"}, "of_which_zero_point_kJ_mol": 0.4, "entropy_at_298_K_J_mol_K": -218.2, "parting": ["Ru–C 3.02 Å, order 0.14", "Si–F 1.83 Å, order 0.61"], "forming": ["Ru–F 2.55 Å, order 0.16", "Si–C 1.89 Å, order 1.02"], "charge_on_the_first_reactants_atoms_e": 0.58, "structure_Å": "Ru 0.00 0.00 0.00; C -0.38 -2.99 -0.22; H -0.25 -2.10 0.46; H 0.16 -2.77 -1.15; C 0.22 -4.20 0.49; H -0.30 -4.41 1.43; H 1.30 -4.07 0.70; H 0.11 -5.10 -0.14; C -1.94 0.63 0.94; H -2.83 0.01 0.79; C -0.95 0.37 1.96; H -1.03 -0.37 2.75; C 0.12 1.28 1.75; H 1.03 1.36 2.36; C -0.17 2.05 0.57; H 0.45 2.85 0.17; C -1.49 1.67 0.12; H -2.01 2.06 -0.75; C 0.31 0.24 -1.89; O 0.47 0.46 -2.99; C 1.77 -0.61 0.29; O 2.84 -0.90 0.54; F -1.85 -1.25 -1.23; Si -2.23 -2.92 -0.60; O -2.63 -4.48 0.02; Si -3.24 -5.78 -0.74; H -2.34 -6.27 -1.82; H -3.36 -6.88 0.26; H -4.59 -5.54 -1.32; O -2.81 -3.28 -2.12; Si -2.78 -2.39 -3.49; H -3.34 -3.25 -4.57; H -1.40 -2.01 -3.89; H -3.62 -1.16 -3.41; O -3.18 -2.15 0.56; Si -3.98 -2.96 1.75; H -3.06 -3.67 2.68; H -5.05 -3.86 1.27; H -4.63 -1.88 2.55"}], "lowest_complexes_found": [{"what": "the reactants' complex", "enthalpy_over_the_free_reactants_at_298_K_kJ_mol": {"ωB97M-V": -24.3, "PW6B95-D3(BJ)": -28.3, "PBE0-D3(BJ)": -24.8, "r²SCAN-D4": -24.9, "range": "4.0 kJ/mol, 16% of their mean size", "signs": "agree"}, "entropy_at_298_K_J_mol_K": -193.6, "parting": ["Ru–C 2.13 Å, order 0.93", "Si–F 1.59 Å, order 1.17"], "forming": ["Ru–F 4.24 Å, order 0.00", "Si–C 4.13 Å, order 0.00"], "charge_on_the_first_reactants_atoms_e": 0.03}]}], "rates": {"°C": [100, 200, 300, 400], "log10_rate_constant_cm3_per_molecule_and_s": {"ωB97M-V": [-43.3, -37.7, -34.0, -31.4], "PW6B95-D3(BJ)": [-43.7, -38.0, -34.3, -31.7], "PBE0-D3(BJ)": [-45.3, -39.3, -35.3, -32.5], "r²SCAN-D4": [-45.3, -39.3, -35.4, -32.6], "range": [2.0, 1.6, 1.4, 1.2]}, "ωB97M-V_log10_chance_per_collision": [-33.6, -28.1, -24.5, -21.9], "ωB97M-V_limited_at_300_°C_by": "a saddle", "ωB97M-V_tunnelling_factor_at_the_highest_saddle": [1.0, 1.0, 1.0, 1.0]}, "doubts": ["Some of these results are doubtful; see the notes after them."], "notes_on_the_results": {"doubts": ["On the potential the singlet saddle's descent towards the reactants stops in a strained form, about 170 kJ/mol over them. The way between the two wasn't sought, so the barrier may be higher."]}, "run_times": ["search over shapes, conformers and spins, with the learned potential OrbMol-v2, 4 runs (16 to 23 atoms): 45 to 219 s each on 4 vCPUs (AMD EPYC, Intel Xeon).", "ωB97X-D3(BJ) relaxations and vibrations, and single points in four functionals, in PySCF, 2 runs (16 to 22 atoms): 2,044 to 4,046 s each on 8 vCPUs (AMD EPYC).", "ωB97X-D3(BJ) relaxations and vibrations, and single points in four functionals, in PySCF, 2 runs (17 to 23 atoms): 857 to 1,590 s each on 16 vCPUs (AMD EPYC, Intel Xeon).", "search for a reaction's path, with the learned potential OrbMol-v2, 2 runs (39 atoms): 4,623 to 4,739 s each on 16 vCPUs (AMD EPYC).", "ωB97X-D3(BJ) saddle search and vibrations, and single points in four functionals, in PySCF (39 atoms): 12,232 s on 32 vCPUs (AMD EPYC).", "ωB97X-D3(BJ) relaxation of a complex, its vibrations, and single points in four functionals, in PySCF (39 atoms): 20,858 s on 32 vCPUs (AMD EPYC)."]}